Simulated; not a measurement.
{"material": "P6₃/mmc AuSn(10-10) on R-3c AlF₃(11-20)", "family": "metals on semiconductors and insulators", "design": {"substrate": "AlF3", "film": "AuSn", "fit": 1}, "method": "One abrupt interface between two stoichiometric slabs in vacuum, at 0 K, with the film strained to the substrate. Indices are on the axes of each space group's standard setting. Each crystal was relaxed beforehand in r²SCAN+rVV10 in VASP. The learned potential PET-MAD ranked its faces and endings, and with D3 chose the arrangement, and but for magnetic metals and some other magnets set the film's thinning and inner displacements and each slab's far face, which DFT holds as they are. r²SCAN+rVV10 in our DFT code (PAW, 480 eV, dipole correction) relaxed up to 6 Å on each side of the interface, and the same atoms of each slab alone, for up to three pairs of endings. The values are those of the pair with the highest work of separation less the cost of its two cuts, which is the potential's less what the bare slabs gain in DFT. Band edges are those of the unstrained bulk crystals in HSE06, plus any spin–orbit shift from r²SCAN in VASP, lined up by the atoms' potentials in each slab's middle, and followed to the interface along any field there.", "check_against_measurements": {"summary": "The barriers were compared with published measurements on 249 pairs, whatever face was measured and with a pair's two barriers related by its measured gap, and were 0.45 eV off for electrons and 0.53 for holes (root mean square), with the largest misses on wide gaps. Their differences between two substrates under one metal beat predicting none, though for electrons only narrowly without the gaps of over 5 eV, but those between two metals on one substrate didn't: they were 0.44 eV off against 0.38, though 70% of those measured at 0.2 eV or more had the right sign. The works were compared with those of 62 pairs, mostly from liquid drops on ceramics or glass and then raised by 28% (the median by which the solid metals' calculated surface energies exceed their liquids' measured surface tensions), and were 0.76 J/m² too high on average, most of all on nitrides, SiC and diamond, and their differences were worse than predicting none (1.04 against 0.54 J/m²). The dipole is unchecked. Where two metals' barriers were calculated to differ by 0.65 eV or more, the measured difference was typically a third of that, so a ranking of metals is the calculation's, and may not hold in real contacts. The 25 electron barriers that were calculated at 0.6 eV or less, with 1.5 eV or more for holes, were 0.5 eV too low on average. About a fifth of the library was added after this comparison: most of its magnets, ordered alloys and semimetals, every crystal of over 24 atoms, and those with Pr, Nd or a noble gas. Eleven electron barriers with those metals, seven of them Cr's, were then 0.77 eV off, or 0.43 without Cr on BN, which was 2.2 eV too low. Three more were stopped unfinished.", "properties": {"electron barrier": {"bar": "missed, with an error in a change of substrate of 0.63 eV, against a bar of 0.40 and 1.31 for predicting no change", "least_change_taken_as_resolved": "0.65 eV"}, "hole barrier": {"bar": "missed, with an error in a change of substrate of 0.80 eV, against a bar of 0.40 and 1.71 for predicting no change", "least_change_taken_as_resolved": "0.8 eV"}}, "failed": {"a barrier's change between two metals on one substrate": "an error of 0.44 eV, against a bar of 0.40 and 0.38 for predicting no change", "work of separation": "an error in a change of 1.04 J/m², against a bar of 0.45 and 0.54 for predicting no change"}}, "known_limit": "Against measurements of liquid metals on crystals with a gap, this method's works of separation did worse than predicting no change. They are those of ideal, clean faces, and can be many times the measured ones, above all on diamond, SiC and nitrides. Our DFT code often warns that a k-mesh, which is shifted off Γ, lacks the crystal's symmetry. For 107 bulk crystals with that warning, the HSE06 gaps were within 0.1 eV of VASP's. Its effect on the slabs is untested.", "warnings": ["Nothing tests how far the two crystals would react in time, or whether this interface could be grown. Other faces, endings or oxygen contents can give very different values."], "caution": "Some of these results are doubtful; see the notes after them.", "substrate": {"formula": "AlF3", "space_group": "R-3c", "lattice_lengths_A": [4.795, 4.795, 12.48], "face": "(11-20)", "cells_in_the_ending": 1, "outer_planes_before_relaxing": "F₂, F at 0.5 Å, Al₂ at 1.0 Å, F at 1.4 Å", "on_the_relaxed_bare_face": "each element's outermost atom lies at a depth of 0.0 Å for F and 1.4 Å for Al", "hse06_gap_eV": 10.75, "r2scan_rvv10_gap_without_spin_orbit_coupling_eV": 9.22, "spin_orbit_coupling_included": false, "bare_ionisation_energy_eV": 13.93, "bare_electron_affinity_eV": 3.18}, "film": {"formula": "AuSn", "space_group": "P6_3/mmc", "lattice_lengths_A": [4.334, 4.334, 5.586], "face": "(10-10)", "cells_in_the_ending": 1, "outer_planes_before_relaxing": "Sn, Au₂ at 1.3 Å, Sn at 2.5 Å", "on_the_relaxed_bare_face": "each element's outermost atom lies at a depth of 0.0 Å for Sn and 1.3 Å for Au", "note": "The lattice lengths are the unstrained crystal's, and the bare levels the strained film's.", "bare_work_function_eV": 4.33}, "fit": "3 cells of AuSn(10-10) on 2 of AlF₃(11-20), with [1-213] along [2-201], in 69.1 Å² and 176 atoms; the film is strained by −0.9% and −4.0% in the plane and +3.5% along its normal", "values": {"electron_barrier_eV": 1.5, "hole_barrier_eV": 9.25, "work_of_separation_J_per_m2": 0.17, "shortest_distance_across_A": 3.04, "interface_dipole_eV": -0.34}, "standard_errors": {}, "definitions": {"electron_barrier_eV": "The substrate's conduction edge less the Fermi level.", "hole_barrier_eV": "The Fermi level less the substrate's valence edge.", "work_of_separation_J_per_m2": "The energy to part the interface into two relaxed slabs, with the film still strained.", "shortest_distance_across_A": "The shortest distance between an atom of the substrate and one of the film.", "interface_dipole_eV": "How far joining raises the film's levels against the substrate's, from where a common vacuum level puts them."}, "search": ["the learned potential PET-MAD, with D3's dispersion, relaxed 32 placings, and has a work of separation of 0.44 J/m² for this one", "AlF₃ ends, before relaxing and in one cell of its face, in F₂, F at 0.5 Å, Al₂ at 1.0 Å, F at 1.4 Å", "AuSn ends, before relaxing and in one cell of its face, in Sn, Au₂ at 1.3 Å, Sn at 2.5 Å"], "other_endings": [], "bonding": "shortest distance across 3.04 Å (Sn–F, the film's atom first); contacts within 1.17 times their covalent radii and 0.7 Å of both atoms' shortest: none", "structure": {"cell_A": [[0.395, 6.914, 0.0], [-9.994, 0.0, 0.0], [0.0, 0.0, 50.4]], "symbols": "F F F Al Al F F F F F F Al Al F F F F F F Al Al F F F F F F Al Al F F F F F F Al Al F F F F F F Al Al F F F F F F Al Al F F F F F F Al Al F F F F F F Al Al F F F F F F Al Al F F F F F F Al Al F F F F F F Al Al F F F F F F Al Al F F F F F F Al Al F F F F F F Al Al F F F F F F Al Al F F F Sn Au Au Sn Sn Au Au Sn Sn Au Au Sn Sn Au Au Sn Sn Au Au Sn Sn Au Au Sn Sn Au Au Sn Sn Au Au Sn Sn Au Au Sn Sn Au Au Sn Sn Au Au Sn Sn Au Au Sn", "substrate_atoms": 128, "positions_from_the_learned_potential_A": [[-1.77, 2.94, 7.26], [-3.38, 0.5, 7.44], [-2.17, 5.19, 8.3], [-2.55, 0.02, 8.77], [-2.27, 3.44, 8.74], [-2.35, 1.73, 9.38], [-3.82, 3.76, 9.55], [-0.57, 6.61, 9.56], [-3.14, 6.53, 10.18], [-1.23, 3.81, 10.11], [-9.88, 1.72, 10.62], [-9.77, 3.45, 11.08], [-0.02, 0.0, 11.09], [0.29, 5.18, 11.55], [-1.51, 0.34, 12.02], [-3.29, 3.12, 12.02], [-0.81, 3.11, 12.53], [-4.01, 0.34, 12.55], [-2.2, 5.19, 13.0], [-2.5, 0.0, 13.49], [-2.3, 3.46, 13.49], [-2.4, 1.73, 13.97], [-3.78, 3.81, 14.44], [-0.62, 6.56, 14.44], [-3.12, 6.56, 14.93], [-1.28, 3.81, 14.93], [0.1, 1.73, 15.4], [0.2, 3.46, 15.89], [-0.0, 0.0, 15.89], [0.3, 5.19, 16.37], [-1.48, 0.35, 16.84], [-3.32, 3.11, 16.84], [-0.82, 3.11, 17.33], [-3.98, 0.35, 17.33], [-2.2, 5.19, 17.8], [-2.5, 0.0, 18.28], [-2.3, 3.46, 18.28], [-2.4, 1.73, 18.77], [-3.78, 3.81, 19.24], [-0.62, 6.56, 19.24], [-3.12, 6.56, 19.72], [-1.28, 3.81, 19.72], [0.1, 1.73, 20.2], [0.2, 3.46, 20.68], [-0.0, 0.0, 20.68], [0.29, 5.19, 21.21], [-1.51, 0.37, 21.63], [-3.29, 3.09, 21.63], [-0.77, 3.11, 22.19], [-4.03, 0.35, 22.18], [-2.2, 5.19, 22.62], [-2.52, 0.01, 23.05], [-2.28, 3.45, 23.05], [-2.4, 1.73, 23.58], [-3.76, 3.86, 23.98], [-0.65, 6.51, 23.99], [-3.04, 6.62, 24.65], [-1.36, 3.76, 24.65], [0.09, 1.72, 24.8], [-4.75, 3.45, 25.35], [-5.02, 0.02, 25.37], [-4.7, 5.19, 25.89], [-0.82, 0.49, 26.76], [-3.96, 2.98, 26.75], [-6.76, 2.94, 7.26], [-8.38, 0.5, 7.44], [-7.17, 5.19, 8.3], [-7.54, 0.02, 8.77], [-7.26, 3.44, 8.74], [-7.35, 1.73, 9.38], [-8.81, 3.76, 9.55], [-5.57, 6.61, 9.56], [-8.14, 6.53, 10.18], [-6.23, 3.81, 10.11], [-4.88, 1.72, 10.62], [-4.78, 3.45, 11.08], [-5.02, 0.0, 11.09], [-4.71, 5.18, 11.55], [-6.51, 0.34, 12.02], [-8.29, 3.12, 12.02], [-5.8, 3.11, 12.53], [-9.0, 0.34, 12.55], [-7.2, 5.19, 13.0], [-7.5, 0.0, 13.49], [-7.3, 3.46, 13.49], [-7.4, 1.73, 13.97], [-8.78, 3.81, 14.44], [-5.62, 6.56, 14.44], [-8.12, 6.56, 14.93], [-6.28, 3.81, 14.93], [-4.9, 1.73, 15.4], [-4.8, 3.46, 15.89], [-5.0, 0.0, 15.89], [-4.7, 5.19, 16.37], [-6.48, 0.35, 16.84], [-8.31, 3.11, 16.84], [-5.82, 3.11, 17.33], [-8.98, 0.35, 17.33], [-7.2, 5.19, 17.8], [-7.5, 0.0, 18.28], [-7.3, 3.46, 18.28], [-7.4, 1.73, 18.77], [-8.78, 3.81, 19.24], [-5.62, 6.56, 19.24], [-8.12, 6.56, 19.72], [-6.28, 3.81, 19.72], [-4.9, 1.73, 20.2], [-4.8, 3.46, 20.68], [-5.0, 0.0, 20.68], [-4.7, 5.19, 21.21], [-6.5, 0.36, 21.64], [-8.29, 3.1, 21.65], [-5.77, 3.11, 22.19], [-9.02, 0.34, 22.19], [-7.2, 5.18, 22.65], [-7.51, 0.01, 23.06], [-7.27, 3.44, 23.07], [-7.4, 1.73, 23.59], [-8.75, 3.84, 24.03], [-5.65, 6.54, 24.02], [-8.05, 6.61, 24.65], [-6.35, 3.75, 24.65], [-4.89, 1.73, 24.78], [-9.78, 3.45, 25.38], [0.36, 6.91, 25.35], [0.3, 5.19, 25.91], [-5.7, 0.52, 26.81], [-9.13, 2.94, 26.83], [-7.07, 5.83, 43.14], [-8.03, 3.51, 41.85], [-9.57, 5.83, 41.86], [-2.07, 5.83, 40.58], [-8.81, 4.67, 39.37], [-6.31, 4.67, 38.06], [-8.24, 0.06, 38.06], [-0.74, 0.06, 36.68], [-7.08, 5.82, 35.55], [-8.05, 3.52, 34.19], [-9.57, 5.82, 34.19], [-2.08, 5.81, 32.87], [-8.79, 4.71, 31.65], [-6.33, 4.67, 30.32], [-8.17, 0.07, 30.32], [-0.73, 0.1, 29.29], [-0.53, 3.52, 43.14], [-1.5, 1.21, 41.85], [-3.04, 3.53, 41.86], [-5.53, 3.52, 40.58], [-2.28, 2.37, 39.37], [-9.77, 2.37, 38.06], [-1.31, 4.67, 38.06], [-3.81, 4.67, 36.68], [-0.55, 3.52, 35.55], [-1.51, 1.21, 34.2], [-3.05, 3.51, 34.19], [-5.57, 3.55, 32.86], [-2.25, 2.39, 31.68], [-9.72, 2.42, 30.41], [-1.32, 4.63, 30.3], [-3.83, 4.69, 29.12], [-4.0, 1.22, 43.14], [-4.56, 5.82, 41.85], [-6.5, 1.23, 41.86], [-9.0, 1.22, 40.58], [-5.74, 0.06, 39.37], [-3.24, 0.06, 38.06], [-4.77, 2.36, 38.06], [-7.28, 2.37, 36.68], [-4.01, 1.22, 35.55], [-4.58, 5.83, 34.2], [-6.5, 1.22, 34.19], [-8.99, 1.21, 32.87], [-5.73, 0.05, 31.66], [-3.25, 0.08, 30.38], [-4.74, 2.37, 30.42], [-7.24, 2.36, 29.08]], "relaxed_positions_A": [[-1.77, 2.94, 7.26], [-3.38, 0.5, 7.44], [-2.17, 5.19, 8.3], [-2.55, 0.02, 8.77], [-2.27, 3.44, 8.74], [-2.35, 1.73, 9.38], [-3.82, 3.76, 9.55], [-0.57, 6.61, 9.56], [-3.14, 6.53, 10.18], [-1.23, 3.81, 10.11], [-9.88, 1.72, 10.62], [-9.77, 3.45, 11.08], [-0.02, 0.0, 11.09], [0.29, 5.18, 11.55], [-1.51, 0.34, 12.02], [-3.29, 3.12, 12.02], [-0.81, 3.11, 12.53], [-4.01, 0.34, 12.55], [-2.2, 5.19, 13.0], [-2.5, 0.0, 13.49], [-2.3, 3.46, 13.49], [-2.4, 1.73, 13.97], [-3.78, 3.81, 14.44], [-0.62, 6.56, 14.44], [-3.12, 6.56, 14.93], [-1.28, 3.81, 14.93], [0.1, 1.73, 15.4], [0.2, 3.46, 15.89], [0.0, 0.0, 15.89], [0.3, 5.19, 16.37], [-1.48, 0.35, 16.84], [-3.32, 3.11, 16.84], [-0.82, 3.11, 17.33], [-3.98, 0.35, 17.33], [-2.2, 5.19, 17.8], [-2.5, 0.0, 18.28], [-2.3, 3.46, 18.28], [-2.4, 1.73, 18.77], [-3.78, 3.81, 19.24], [-0.62, 6.56, 19.24], [-3.12, 6.56, 19.72], [-1.28, 3.81, 19.72], [0.1, 1.73, 20.2], [0.2, 3.46, 20.68], [0.0, 0.0, 20.68], [0.3, 5.19, 21.16], [-1.52, 0.35, 21.58], [-3.3, 3.09, 21.6], [-0.79, 3.12, 22.14], [-4.01, 0.34, 22.14], [-2.22, 5.17, 22.55], [-2.52, -0.01, 23.04], [-2.29, 3.44, 23.05], [-2.38, 1.71, 23.53], [-3.77, 3.8, 23.95], [-0.6, 6.5, 23.86], [-3.07, 6.56, 24.55], [-1.36, 3.78, 24.58], [0.14, 1.75, 24.83], [-4.7, 3.39, 25.38], [-4.99, -0.03, 25.41], [-4.67, 5.13, 25.85], [-1.43, 0.5, 26.31], [-3.78, 2.89, 26.66], [-6.76, 2.94, 7.26], [-8.38, 0.5, 7.44], [-7.17, 5.19, 8.3], [-7.54, 0.02, 8.77], [-7.26, 3.44, 8.74], [-7.35, 1.73, 9.38], [-8.81, 3.76, 9.55], [-5.57, 6.61, 9.56], [-8.14, 6.53, 10.18], [-6.23, 3.81, 10.11], [-4.88, 1.72, 10.62], [-4.78, 3.45, 11.08], [-5.02, 0.0, 11.09], [-4.71, 5.18, 11.55], [-6.51, 0.34, 12.02], [-8.29, 3.12, 12.02], [-5.8, 3.11, 12.53], [-9.0, 0.34, 12.55], [-7.2, 5.19, 13.0], [-7.5, 0.0, 13.49], [-7.3, 3.46, 13.49], [-7.4, 1.73, 13.97], [-8.78, 3.81, 14.44], [-5.62, 6.56, 14.44], [-8.12, 6.56, 14.93], [-6.28, 3.81, 14.93], [-4.9, 1.73, 15.4], [-4.8, 3.46, 15.89], [-5.0, 0.0, 15.89], [-4.7, 5.19, 16.37], [-6.48, 0.35, 16.84], [-8.31, 3.11, 16.84], [-5.82, 3.11, 17.33], [-8.98, 0.35, 17.33], [-7.2, 5.19, 17.8], [-7.5, 0.0, 18.28], [-7.3, 3.46, 18.28], [-7.4, 1.73, 18.77], [-8.78, 3.81, 19.24], [-5.62, 6.56, 19.24], [-8.12, 6.56, 19.72], [-6.28, 3.81, 19.72], [-4.9, 1.73, 20.2], [-4.8, 3.46, 20.68], [-5.0, 0.0, 20.68], [-4.7, 5.18, 21.17], [-6.5, 0.32, 21.65], [-8.31, 3.12, 21.66], [-5.81, 3.13, 22.14], [-9.0, 0.34, 22.14], [-7.22, 5.18, 22.67], [-7.53, -0.0, 23.11], [-7.28, 3.44, 23.12], [-7.39, 1.72, 23.55], [-8.72, 3.82, 24.12], [-5.69, 6.52, 24.07], [-8.13, 6.63, 24.62], [-6.3, 3.71, 24.63], [-4.9, 1.68, 24.78], [-9.85, 3.48, 25.45], [0.23, 6.95, 25.34], [0.26, 5.24, 25.89], [-5.64, 0.46, 26.85], [-9.52, 2.97, 26.98], [-6.97, 5.88, 43.15], [-7.93, 3.56, 41.86], [-9.47, 5.89, 41.87], [-1.97, 5.88, 40.59], [-8.71, 4.73, 39.38], [-6.21, 4.72, 38.06], [-8.14, 0.11, 38.06], [-0.64, 0.11, 36.69], [-6.98, 5.88, 35.55], [-7.94, 3.58, 34.22], [-9.48, 5.86, 34.24], [-1.98, 5.88, 32.93], [-8.69, 4.78, 31.69], [-6.19, 4.74, 30.47], [-8.05, 0.17, 30.47], [-0.55, 0.08, 29.19], [-0.43, 3.57, 43.15], [-1.4, 1.26, 41.86], [-2.94, 3.58, 41.87], [-5.43, 3.57, 40.59], [-2.18, 2.42, 39.38], [-9.67, 2.42, 38.06], [-1.21, 4.72, 38.06], [-3.71, 4.72, 36.69], [-0.45, 3.57, 35.55], [-1.41, 1.27, 34.24], [-2.95, 3.57, 34.24], [-5.44, 3.58, 32.93], [-2.14, 2.45, 31.73], [-9.62, 2.45, 30.48], [-1.2, 4.72, 30.46], [-3.7, 4.79, 29.18], [-3.9, 1.27, 43.15], [-4.46, 5.87, 41.86], [-6.4, 1.28, 41.87], [-8.9, 1.27, 40.59], [-5.64, 0.12, 39.38], [-3.14, 0.11, 38.06], [-4.67, 2.42, 38.06], [-7.18, 2.42, 36.69], [-3.91, 1.27, 35.55], [-4.47, 5.89, 34.24], [-6.41, 1.26, 34.22], [-8.9, 1.26, 32.93], [-5.57, 0.12, 31.7], [-3.06, 0.17, 30.47], [-4.63, 2.44, 30.48], [-7.11, 2.44, 29.1]], "largest_force_eV_per_A": 0.073}, "notes_on_the_results": {"warnings": ["The joined cell has rearranged, moving an atom of F in AlF₃ by 1.3 Å, and another search could end elsewhere."]}, "run_times": ["structure search with the learned potential PET-MAD and D3 (176 atoms): 1,075 s on 16 vCPUs (AMD EPYC).", "r²SCAN+rVV10 potentials and edges of a bulk crystal in our DFT code (8 atoms): 9 s on 16 vCPUs (AMD EPYC).", "HSE06 band edges of a bulk crystal in our DFT code (8 atoms): 10 s on 16 vCPUs (Intel Xeon).", "r²SCAN+rVV10 relaxation of a slab in our DFT code, 3 runs (48 to 176 atoms): 70 to 645 s each on 16 vCPUs (AMD EPYC).", "r²SCAN+rVV10 single point of a slab in our DFT code (176 atoms): 313 s on 60 vCPUs (Intel Xeon).", "r²SCAN+rVV10 single point of a slab in our DFT code, 2 runs (48 to 128 atoms): 75 to 299 s each on 16 vCPUs (AMD EPYC, Intel Xeon)."]}